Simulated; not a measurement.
{"formula": "La10Y9S27", "space_group": "C2/m", "property": "Bader charges", "method": {"name": "r²SCAN, with Bader's analysis of the density", "program": "our DFT code", "known_error": "In our tests on over 100 crystals, our DFT code's and VASP's mean charges of an element differed by 0.01 e in the median, and by about 0.3 e at most, in perchlorates, where our DFT code's match a calculation with all the electrons."}, "notes": ["Sites are numbered by element in the order of the structure's list, and are given only where an element's atoms differ by 0.05 e or more.", "A Bader charge is not an oxidation state: in a salt it's usually smaller, and in an alloy it also counts how the atoms share the space.", "Our own script averages the atoms' charges, and gives any maximum of the density on a bond between two like atoms of a non-metal or metalloid to those atoms.", "Electrons between the atoms, as in an electride, count as an atom's unless the density has a maximum there."], "structure": {"cell": {"a": 29.973, "b": 3.964, "c": 21.979, "beta": 122.19}, "sites": [["La", "4i", 0.0434, 0, 0.6934], ["La", "4i", 0.1159, 0, 0.3909], ["La", "4i", 0.129, 0, 0.2099], ["La", "4i", 0.1813, 0, 0.8968], ["La", "4i", 0.1993, 0, 0.7199], ["Y", "2a", 0, 0, 0], ["Y", "4i", 0.1798, 0, 0.076], ["Y", "4i", 0.2477, 0, 0.5869], ["Y", "4i", 0.4264, 0, 0.4716], ["Y", "4i", 0.4737, 0, 0.1405], ["S", "2c", 0, 0, 0.5], ["S", "4i", 0.0261, 0, 0.2356], ["S", "4i", 0.0753, 0, 0.9634], ["S", "4i", 0.1409, 0, 0.5529], ["S", "4i", 0.2466, 0, 0.3198], ["S", "4i", 0.2846, 0, 0.1693], ["S", "4i", 0.2994, 0, 0.9933], ["S", "4i", 0.3016, 0, 0.5159], ["S", "4i", 0.3221, 0, 0.8404], ["S", "4i", 0.356, 0, 0.6855], ["S", "4i", 0.3929, 0, 0.3318], ["S", "4i", 0.4053, 0, 0.1859], ["S", "4i", 0.4517, 0, 0.8977], ["S", "4i", 0.4591, 0, 0.6149]], "relaxed_in": "r²SCAN", "starting_structure": "a guess, made by putting other elements into another crystal's structure, and relaxing or resizing it with learned potentials"}, "values": {"mean_charges_e": {"La": 1.86, "Y": 2.01, "S": -1.36}, "charges_of_unlike_sites_e": {"Y1": 1.99, "Y2": 1.99, "Y3": 2.0, "Y4": 2.01, "Y5": 2.04, "S1": -1.43, "S2": -1.33, "S3": -1.41, "S4": -1.34, "S5": -1.34, "S6": -1.34, "S7": -1.38, "S8": -1.35, "S9": -1.36, "S10": -1.32, "S11": -1.35, "S12": -1.35, "S13": -1.41, "S14": -1.36}, "mean_basin_volumes_Å3": {"La": 21.1, "Y": 14.4, "S": 28.3}}, "ground_state": {"method": "r²SCAN", "program": "our DFT code", "energy_above_hull_meV_per_atom": 0, "magnetic_order": "none"}, "notes_on_the_results": {"notes": ["The remaining notes are on the crystal's structure and ground state.", "The ground state's Fermi level lies about 1.1 eV above a gap of about 1.0 eV, with 3 electrons between them for every 46 atoms."]}, "run_times": {"this_property": ["Our DFT code, r²SCAN single point with Bader charges (46 atoms, 90 k-points): 2.3 min on 16 vCPUs (Intel Xeon)."]}}